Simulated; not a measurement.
{"material": "amorphous Si₆₇Y₃₃ oxynitride with 29% N", "family": "silicate, aluminate and oxynitride glasses", "design": {"Al": 0, "Mg": 0, "Sr": 0, "La": 0, "Y": 33, "Sc": 0, "Ta": 0, "Ti": 0, "nitrogen": 29}, "nominal_atomic_percent": {"Si": 25.74, "Y": 12.68, "O": 43.72, "N": 17.86}, "method": "One small cell of this glass, which a learned potential quenched from the melt. r²SCAN in the DFT code relaxed the atoms without spin, in a cell whose volume the potential had set, and HSE06 was run on the result. A gap lies between a cell's highest filled and lowest empty levels at Γ, so tail and defect states count. The formation energy is from the elements' crystals and O₂ and N₂ molecules, with no correction. The quench is many orders of magnitude faster than any real melt's, and the glass has no hydrogen or pores, so a deposited film may be denser or lighter. This composition may crystallise, unmix or lose nitrogen when it is really melted.", "check_against_measurements": "None of these values has been checked against measurements.", "atoms_in_the_cell": {"N": 14, "O": 34, "Si": 20, "Y": 10}, "shows_crystalline_order": false, "formation_energy_ev_per_atom": -2.612, "r2scan_gap_ev": 3.407, "hse06_gap_ev": 4.296, "relaxation": {"converged": true, "steps": 8, "energy_change_ev": -0.145, "largest_force_left_ev_per_angstrom": 0.024}, "structure_from_the_learned_potential": {"cubic_cell_side_angstrom": 10.068, "positions_angstrom": {"N": [[9.99, 3.831, 5.176], [1.798, 5.498, 0.712], [0.669, 0.088, 1.51], [1.31, 2.568, 0.258], [0.955, 1.571, 3.817], [5.137, 4.748, 3.844], [8.547, 1.87, 1.064], [1.341, 9.029, 4.077], [2.571, 8.055, 1.722], [0.696, 4.106, 2.504], [9.448, 8.066, 5.871], [2.603, 3.456, 4.647], [6.052, 3.99, 1.235], [1.72, 7.664, 6.859]], "O": [[7.525, 9.662, 9.915], [6.607, 9.419, 6.68], [3.456, 3.695, 1.84], [6.291, 6.949, 5.334], [9.989, 5.679, 7.395], [4.453, 8.123, 7.083], [3.563, 0.839, 7.035], [5.103, 9.168, 4.614], [7.776, 2.81, 3.95], [3.55, 5.717, 7.263], [3.152, 7.299, 9.257], [0.278, 6.959, 2.632], [2.854, 0.093, 9.798], [6.394, 0.52, 2.191], [5.201, 8.779, 0.233], [2.338, 6.491, 4.176], [7.341, 4.511, 5.815], [3.345, 0.306, 2.43], [4.735, 3.732, 6.311], [8.139, 1.835, 6.217], [0.852, 0.209, 6.504], [7.656, 5.666, 3.519], [7.033, 7.925, 1.88], [9.093, 5.496, 0.869], [4.352, 6.165, 1.486], [2.322, 3.579, 7.543], [4.551, 3.728, 8.974], [9.923, 0.909, 9.012], [8.808, 9.866, 3.599], [9.389, 7.956, 8.542], [7.213, 3.847, 8.858], [4.879, 2.013, 4.392], [6.03, 1.669, 9.834], [6.86, 7.068, 9.292]], "Si": [[3.839, 4.108, 7.584], [0.998, 3.201, 4.008], [4.287, 3.508, 4.733], [5.976, 3.37, 9.743], [0.017, 7.286, 7.282], [3.177, 7.248, 7.654], [1.934, 3.764, 1.225], [8.424, 3.266, 5.418], [0.901, 8.845, 5.747], [1.756, 7.595, 3.208], [7.175, 0.942, 0.825], [4.782, 4.653, 2.097], [2.99, 6.71, 0.702], [6.544, 5.392, 4.674], [0.404, 5.593, 1.684], [6.756, 8.226, 0.293], [2.347, 9.815, 1.25], [5.629, 8.348, 5.931], [0.035, 1.434, 0.509], [0.279, 0.225, 3.196]], "Y": [[8.708, 9.975, 7.528], [2.96, 0.929, 4.726], [1.577, 5.159, 5.912], [6.838, 0.941, 4.433], [8.105, 3.842, 2.105], [4.805, 0.037, 8.569], [8.437, 7.675, 3.673], [1.82, 1.532, 8.227], [8.314, 5.627, 8.872], [4.916, 8.8, 2.411]]}}, "structure_relaxed_by_dft": {"cubic_cell_side_angstrom": 10.068, "positions_angstrom": {"N": [[9.973, 3.849, 5.192], [1.803, 5.489, 0.727], [0.662, 0.095, 1.501], [1.294, 2.564, 0.267], [0.906, 1.577, 3.827], [5.141, 4.719, 3.835], [8.541, 1.862, 1.064], [1.355, 9.048, 4.069], [2.591, 8.066, 1.716], [0.699, 4.096, 2.521], [9.464, 8.011, 5.832], [2.588, 3.415, 4.662], [6.057, 4.006, 1.215], [1.715, 7.677, 6.853]], "O": [[7.483, 9.667, 9.887], [6.624, 9.38, 6.703], [3.446, 3.68, 1.851], [6.263, 6.888, 5.414], [10.014, 5.679, 7.434], [4.437, 8.157, 7.08], [3.56, 0.872, 7.051], [5.184, 9.117, 4.597], [7.775, 2.804, 3.949], [3.56, 5.736, 7.245], [3.162, 7.283, 9.25], [0.32, 6.963, 2.663], [2.833, 0.103, 9.771], [6.367, 0.545, 2.169], [5.186, 8.756, 0.243], [2.395, 6.51, 4.187], [7.324, 4.478, 5.822], [3.341, 0.339, 2.391], [4.734, 3.749, 6.301], [8.125, 1.825, 6.214], [0.826, 0.198, 6.492], [7.635, 5.675, 3.541], [7.03, 7.942, 1.871], [9.088, 5.526, 0.947], [4.347, 6.141, 1.468], [2.33, 3.609, 7.553], [4.579, 3.744, 8.956], [9.917, 0.884, 9.013], [8.801, 9.861, 3.592], [9.374, 7.966, 8.517], [7.267, 3.86, 8.869], [4.873, 2.009, 4.423], [6.039, 1.69, 9.796], [6.881, 7.062, 9.299]], "Si": [[3.845, 4.13, 7.58], [0.974, 3.202, 4.018], [4.273, 3.505, 4.734], [6.007, 3.396, 9.72], [0.014, 7.278, 7.272], [3.175, 7.257, 7.642], [1.926, 3.749, 1.242], [8.411, 3.25, 5.418], [0.896, 8.837, 5.729], [1.802, 7.611, 3.228], [7.167, 0.945, 0.806], [4.776, 4.634, 2.087], [2.991, 6.706, 0.702], [6.533, 5.367, 4.689], [0.429, 5.594, 1.721], [6.739, 8.222, 0.285], [2.334, 9.825, 1.23], [5.647, 8.321, 5.948], [0.019, 1.428, 0.498], [0.268, 0.223, 3.189]], "Y": [[8.717, 9.965, 7.534], [2.924, 0.962, 4.697], [1.568, 5.151, 5.928], [6.836, 0.945, 4.416], [8.107, 3.835, 2.106], [4.789, 0.06, 8.568], [8.466, 7.665, 3.621], [1.8, 1.552, 8.2], [8.373, 5.646, 8.943], [4.901, 8.833, 2.392]]}}, "run_times": ["a learned potential's quench at 7 K/ps in LAMMPS, 4 melts to a run, 4 runs (398 to 401 atoms): 3,495 to 5,015 s each on 4 vCPUs (AMD EPYC, Intel Xeon).", "a learned potential's quench of 6 small cells in LAMMPS (78 atoms): 282 s on 4 vCPUs (AMD EPYC).", "r²SCAN relaxation, 6 runs (78 to 81 atoms): 30 to 42 s each on 16 vCPUs (AMD EPYC, Intel Xeon).", "r²SCAN single point, 6 runs (78 to 81 atoms): 6 to 10 s each on 16 vCPUs (AMD EPYC, Intel Xeon).", "HSE06 single point, 6 runs (78 to 81 atoms): 12 to 32 s each on 16 vCPUs (AMD EPYC, Intel Xeon)."]}